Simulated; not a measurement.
{"reaction": "HF + SiH3OSiOSiH3 → SiHF(OSiH3)2", "site": "SiH3OSiOSiH3 stands for a twofold Si, which is a silylene. The surface is silica.", "what": "Insertion. It breaks H–F, and makes H–Si and Si–F.", "about": "In area-selective deposition, unwanted growth often starts at a few sites or flaws of the surface that should stay bare. This is one first reaction at such a site, of a precursor, a fragment of one, an inhibitor, a co-reactant or a by-product. The second reactant is a small molecule that stands for one site of a surface, and its other groups only cap the bonds that would go on into the solid. It's free in the gas, so it lacks the solid's stiffness, crowding and neighbouring sites, and a cap that bends round and binds can set a value or a trend. Each molecule is taken as a monomer, though some dimerise, as many of Al's do. The entropies and rates are those of two free molecules, so they don't give a chance of sticking to a surface. The reaction was listed by rule, so the same pair may react faster in another way, and its molecules may never have been made. A complex may be held by a cap, and needn't be the lowest. Formulas show which atoms were joined at the start, and no multiple bonds.", "method": {"program": "PySCF 2.15.1, in Gaussian basis sets with density fitting. Elements beyond Kr have scalar-relativistic core potentials, and lighter ones no relativity.", "search": "The learned potential OrbMol-v2 searched each molecule's shapes, conformers and spins. It sought the path from random guesses with the bonds half made, and by drawing the free molecules together, and followed each saddle down on both sides. Isomers of one complex are taken to interconvert freely.", "structures": "The lowest few forms of each molecule and the lowest path's saddles were relaxed in ωB97X-D3(BJ), in def2-TZVP with def2-SVP on C and H. So were that path's intermediates, and the reactants' complex and the deepest one where the potential binds them by over 34 kJ/mol, in one whole spin. That functional also gave the harmonic vibrations (by finite differences), the dipoles, the Mayer bond orders and the Hirshfeld charges, whose free atoms are spherical, spin-restricted Hartree–Fock ones.", "energies": "Single points on those structures in def2-TZVPD, with no counterpoise correction. ωB97M-V is the main method, and each molecule has the spin that is lowest in it. Open shells are unrestricted, and so is a singlet saddle, pair's complex or molecule with a partly filled d shell, where ωB97X-D3(BJ) finds that lower. Those states were tested for stability only in that functional, from which the others start. The d⁰ molecules of Cr, Ru and Os were tested too, unless a doubt says otherwise, but are taken as open shells only where all four functionals prefer that by 8 kJ/mol or more, since exact exchange favours it. Other singlet molecules are restricted and untested. r²SCAN has no exact exchange, and usually puts barriers too low. Spin–orbit coupling is left out, but for the levels of free O, OH and halogen atoms, which are from separate first-order PBE0 runs in our DFT code.", "CCSD(T)": "On restricted Hartree–Fock orbitals with a frozen core, in def2-TZVPP, plus MP2's change on going to def2-QZVPP. It isn't extrapolated to a complete basis. Transition metals' outer s and p shells, and the d shells of Ga to Br and In to I, are correlated in these valence bases with no counterpoise correction, which overbinds their saddles and complexes (by up to 26 kJ/mol, or 39%, in a few tests in MP2).", "thermal_terms": "Ideal gases at 1 bar, of rigid rotors with unscaled harmonic vibrations, each in one conformer. The entropy of modes under about 100 cm⁻¹ is damped by Grimme's formula. All the methods share these terms.", "rates": "Transition-state theory from the free reactants over each saddle, with Eckart's tunnelling. That is in series with their meeting, as hard spheres 5 Å across, and with the products' parting, by detailed balance with such a meeting (or for a single product, with its falling apart at kT/h). They're forward rates, in the limit of high pressure, with any complex in a steady state. An error of 10 kJ/mol changes one eightfold at 300 °C. The shared entropies' error can be tenfold too, and isn't in the spread."}, "known_errors": ["Against measurements on small molecules, ωB97M-V missed three of our five marks. Its reaction enthalpies are off by 7 kJ/mol on average (8%) in 27 cases with no transition metal, which passed, and by 20 (24%) in 14 with one, which missed. Its 16 rates of abstraction are off threefold on average, which passed. Its 12 other rates are off twentyfold, and their changes between like cases by 106%, which missed. The worst are its only two of transition metals: Ti(NMe2)4 with NH3 is ten million times too slow, for no known reason, and Fe(CO)4 with H2, which changes spin, 20,000 times too fast. Its 20 activation energies are off by 7 kJ/mol (42%), which missed. In that order CCSD(T), which lacks that Ti case, is off by 6%, 16%, elevenfold, eightfold and 21%. Four more cases have no calculated rate. Nearly all the rates are of silanes and germanes, and none is of Mo, W, Ru, Rh or Ir, nor of an exchange between centres, a silylation, an addition to an oxo or a transfer of O.", "In 47 random cases with a rate, most of them small, a separate search from other random starts gave one over ten times higher in 1 (2%), by 300,000 times, and over ten times lower in 2.", "DFT refines only the potential's lowest saddle for a stage, unless that fails. ", "No site's model was checked against a measurement on a surface. So a small difference between two sites may be chance."], "molecules": {"HF": {"spin": "singlet", "reacting_bonds": ["H–F 0.93 Å, order 0.97"], "dipole_D": 1.9, "symmetry_number": 1}, "SiH3OSiOSiH3": {"spin": "singlet", "dipole_D": 1.32, "symmetry_number": 2}, "SiHF(OSiH3)2": {"spin": "singlet", "reacting_bonds": ["H–Si 1.47 Å, order 0.97", "Si–F 1.60 Å, order 1.13"], "charges_e": ["Si +0.57"], "dipole_D": 1.44, "symmetry_number": 1}}, "the_parted_bond_in_the_product": "H–F 2.48 Å, order 0.00", "reaction_enthalpy_at_298_K_kJ_mol": {"ωB97M-V": -292.1, "PW6B95-D3(BJ)": -295.4, "PBE0-D3(BJ)": -298.3, "r²SCAN-D4": -318.2, "CCSD(T)": -302.7, "range": "26.1 kJ/mol, 9% of their mean size", "signs": "agree"}, "of_which_zero_point_kJ_mol": 9.6, "reaction_entropy_at_298_K_J_mol_K": -134.7, "ωB97M-V_reaction_free_energy_at_1_bar_kJ_mol": {"100 °C": -241.3, "200 °C": -226.9, "300 °C": -212.4, "400 °C": -197.8}, "paths": [{"whole_spin": "singlet", "tries": 312, "path": "The lowest found. A lower one may exist.", "stages": [{"saddle_between": "the reactants' complex and the product, by descents in DFT", "imaginary_mode_cm-1": "1284i", "enthalpy_over_the_free_reactants_at_298_K_kJ_mol": {"ωB97M-V": 63.4, "PW6B95-D3(BJ)": 62.5, "PBE0-D3(BJ)": 51.6, "r²SCAN-D4": 30.0, "CCSD(T)": 69.8, "range": "39.8 kJ/mol, 72% of their mean size", "signs": "agree"}, "of_which_zero_point_kJ_mol": -3.6, "entropy_at_298_K_J_mol_K": -124.7, "parting": ["H–F 1.18 Å, order 0.43"], "forming": ["H–Si 1.65 Å, order 0.56", "Si–F 2.00 Å, order 0.44"], "charge_on_the_first_reactants_atoms_e": -0.07, "structure_Å": "F 0.00 0.00 0.00; H -1.00 0.08 0.61; Si 0.18 -4.04 -0.02; H 1.54 -3.56 -0.36; H -0.40 -4.77 -1.17; H 0.23 -4.92 1.17; O -0.82 -2.75 0.28; Si -0.71 -1.42 1.22; O 0.57 -1.69 2.19; Si 1.56 -0.79 3.17; H 2.88 -0.65 2.52; H 0.96 0.55 3.40; H 1.70 -1.51 4.46"}]}], "rates": {"°C": [100, 200, 300, 400], "log10_rate_constant_cm3_per_molecule_and_s": {"ωB97M-V": [-21.4, -19.6, -18.4, -17.5], "PW6B95-D3(BJ)": [-21.2, -19.5, -18.3, -17.5], "PBE0-D3(BJ)": [-19.7, -18.3, -17.3, -16.6], "r²SCAN-D4": [-16.7, -15.9, -15.4, -14.9], "CCSD(T)": [-22.2, -20.3, -19.0, -18.0], "range": [5.5, 4.4, 3.6, 3.1]}, "ωB97M-V_log10_chance_per_collision": [-12.1, -10.4, -9.2, -8.4], "ωB97M-V_limited_at_300_°C_by": "a saddle", "ωB97M-V_tunnelling_factor_at_the_highest_saddle": [3.4, 2.0, 1.6, 1.4]}, "run_times": ["search over shapes, conformers and spins, with the learned potential OrbMol-v2, 3 runs (2 to 13 atoms): 12 to 64 s each on 4 vCPUs (AMD EPYC).", "ωB97X-D3(BJ) relaxations and vibrations, and single points in four functionals, in PySCF (2 atoms): 10 s on 4 vCPUs (AMD EPYC).", "ωB97X-D3(BJ) relaxations and vibrations, and single points in four functionals, in PySCF, 2 runs (11 to 13 atoms): 578 to 650 s each on 8 vCPUs (AMD EPYC).", "search for a reaction's path, with the learned potential OrbMol-v2, 2 runs (13 atoms): 187 to 352 s each on 16 vCPUs (AMD EPYC, Intel Xeon).", "ωB97X-D3(BJ) saddle search and vibrations, and single points in four functionals, in PySCF (13 atoms): 1,156 s on 8 vCPUs (Intel Xeon).", "CCSD(T) in a triple-zeta basis, and MP2 in that and a quadruple-zeta one, in PySCF, 2 runs (13 atoms): 1,079 to 1,152 s each on 16 vCPUs (AMD EPYC).", "CCSD(T) in a triple-zeta basis, and MP2 in that and a quadruple-zeta one, in PySCF (2 atoms): 4 s on 4 vCPUs (AMD EPYC).", "CCSD(T) in a triple-zeta basis, and MP2 in that and a quadruple-zeta one, in PySCF (11 atoms): 314 s on 8 vCPUs (Intel Xeon)."]}